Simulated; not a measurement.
{"formula": "La3AuSnSe7", "space_group": "P6_3", "property": "effective masses", "method": {"name": "r²SCAN+rVV10 without spin–orbit coupling or phonons, as the bare bands' conductivity masses, averaged over each edge's carriers at 300 K", "program": "The DFT code and BoltzTraP2 26.3.1", "known_error": "In our tests against HSE06 with spin–orbit coupling, r²SCAN's mean masses were 8% off for the electrons of 12 semiconductors and 13% off for the holes of nine, which were mostly too light."}, "notes": ["A carrier's mass is the harmonic mean over directions.", "The distance to the next band is the least at one k-point, among the states within 0.1 eV of the edge.", "Spin–orbit coupling on its heavy atoms can change the masses markedly.", "Coordinates of k are in the reciprocal axes of the conventional cell.", "The remaining notes are on the crystal's structure and ground state.", "The gap in r²SCAN+rVV10 is typically 20 to 30% too narrow, by our tests."], "structure": {"cell": {"a": 10.801, "c": 6.294}, "sites": [["La", "6c", 0.1347, 0.3562, 0], ["Au", "2a", 0, 0, 0.468], ["Sn", "2b", "1/3", "2/3", 0.5823], ["Se", "2b", "1/3", "2/3", 0.1869], ["Se", "6c", 0.0879, 0.5721, 0.7493], ["Se", "6c", 0.1032, 0.2688, 0.4811]], "relaxed_in": "r²SCAN+rVV10", "starting_structure": "a guess, made by putting other elements into another crystal's structure, and relaxing or resizing it with learned potentials"}, "values": {"electron_mass_mₑ": 0.82, "electron_masses_by_direction_mₑ": {"in the ab plane": 1.0, "along c": 0.58}, "electron_density_of_states_mass_mₑ": 1.3, "effective_density_of_conduction_states_at_300_K_per_cm3": 3.7e+19, "conduction_bottom_at": "near k = (0, 0, 0.33)", "distance_to_the_next_conduction_band_eV": 0.35, "hole_mass_mₑ": 1.0, "hole_masses_by_direction_mₑ": {"in the ab plane": 0.81, "along c": 2.4}, "hole_density_of_states_mass_mₑ": 1.9, "effective_density_of_valence_states_at_300_K_per_cm3": 6.6e+19, "valence_top_at": "near k = (0, 0, 0.33)", "distance_to_the_next_valence_band_eV": 0.0}, "ground_state": {"method": "r²SCAN+rVV10", "program": "dft", "energy_above_hull_meV_per_atom": 0, "magnetic_order": "none"}, "run_times": {"this_property": ["r²SCAN+rVV10 single point with band energies, 6 runs (24 atoms, 36 k-points): from 23 s (bands at 16 k-points) to 5.1 min (bands at 320 k-points) on 16 vCPUs (AMD EPYC), summing to 17 min.", "r²SCAN+rVV10 single point with band energies (24 atoms, 36 k-points, bands at 1 k-point): 43 s on 4 vCPUs (AMD EPYC).", "BoltzTraP2, band interpolation and Boltzmann transport (24 atoms, 7 bands, 525 irreducible k-points): 17 s on 4 vCPUs (AMD EPYC).", "Together these used 4.7 vCPU-hours."]}}